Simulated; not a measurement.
{"formula": "Gd3Rh2Ag", "space_group": "P4/mmm", "property": "orbital make-up of the electronic states", "method": {"name": "r²SCAN, with Löwdin's projections of the states", "program": "our DFT code", "known_error": "In our tests on 61 crystals, our DFT code and VASP agreed within 0.05 eV on a centre and 1 point on a share nine times in ten, but another choice of orbitals often changes a share by 10 to 60% of itself, and typically moves a centre by 0.1 eV, or by 0.3 for an early metal's d and 0.7 for a metal's p."}, "notes": ["Our DFT code projects the states on free atoms' orbitals, made orthogonal by Löwdin's method, and our own script averages over energy, so counts and shares are approximate.", "A shell's centre is the mean energy of the middle 80% of its filled states, over all its element's atoms, and its marks are the means around their 10% and 90% points. Its count includes its share of the bonds, so a formally empty shell has one too.", "r²SCAN puts Gd's filled 4f states about 3 eV too high, and its empty ones too low.", "Energies are from the Fermi level, and states are counted down to −12 eV, or −17 for Gd 5d. A shell may have gaps between its marks, so its centre is a mean and needn't be a level. Weight in a distant band can pull a mark far out, and the centre too.", "Densities of states are of both spins, and are converged to about 5%, except beside narrow peaks and in dips. Those at the Fermi level are averaged over about 0.1 eV, so beside a steep edge they take in its tail.", "The rest of the states lies in shells that aren't named, such as most elements' outer s, or in no orbital, as between the atoms. Most metals' empty p shells aren't projected on, so their neighbours' counts and shares take in part of that weight.", "The d shell of Gd is wide enough to take in part of the neighbours' states, so its weight in the filled states and at the Fermi level can be too high.", "These states are calculated without spin–orbit coupling, which would split Gd 4f.", "The remaining notes are on the crystal's structure and ground state.", "r²SCAN can choose the wrong magnetic order in a metal."], "caution": "The crystal's structure or ground state is in some doubt; see the notes after the results.", "values": {"filled_shells": {"Gd 5d": {"electrons_per_atom": 2.1, "centre_eV": -2.38, "lower_mark_eV": -4.3, "upper_mark_eV": -0.5}, "Gd 4f": {"electrons_per_atom": 7.1, "centre_eV": -5.35, "lower_mark_eV": -5.5, "upper_mark_eV": -5.1}, "Rh 4d": {"electrons_per_atom": 8.4, "centre_eV": -2.49, "lower_mark_eV": -3.4, "upper_mark_eV": -1.5}, "Ag 4d": {"electrons_per_atom": 9.7, "centre_eV": -5.29, "lower_mark_eV": -5.7, "upper_mark_eV": -4.7}}, "states_at_the_fermi_level_per_eV_per_atom": 0.6, "mean_states_per_eV_per_atom_in_ranges_from_the_fermi_level": {"−1.5 to 0 eV": 0.49, "−0.3 to 0 eV": 0.6, "0 to 0.3 eV": 0.66, "0 to 1.5 eV": 0.93}, "shares_at_the_fermi_level_percent": {"Gd 5d": 49, "Rh 4d": 24, "Gd 4f": 3, "Ag 4d": 1, "the rest": 22}, "states_at_the_fermi_level_per_eV_per_atom_of_its_element": {"Gd 5d": 0.6, "Gd 4f": 0.036, "Rh 4d": 0.44, "Ag 4d": 0.052}}, "structure": {"cell": {"a": 3.468, "c": 10.871}, "sites": [["Gd", "1a", 0, 0, 0], ["Gd", "2g", 0, 0, 0.3139], ["Rh", "2h", 0.5, 0.5, 0.1615], ["Ag", "1d", 0.5, 0.5, 0.5]], "relaxed_in": "r²SCAN", "starting_structure": "a guess, made by putting other elements into another crystal's structure, and relaxing or resizing it with learned potentials"}, "ground_state": {"method": "r²SCAN", "program": "our DFT code", "energy_above_hull_meV_per_atom": 0, "magnetic_order": "ferromagnetic", "kind_of_order_is_decided_in_this_method": false}, "notes_on_the_results": {"notes": ["Within 1.5 eV of the Fermi level the density of states, per eV and atom and averaged over about 0.1 eV, is highest (3.31) at the upper end of that range. Within 1.5 eV of the Fermi level it is lowest (0.33) at −0.70 eV.", "The remaining notes are on the crystal's structure and ground state.", "The magnetic order is undecided, since the lowest states are too close to rank with confidence."]}, "run_times": {"this_property": ["Our DFT code, r²SCAN single point with density of states (6 atoms, 400 k-points, 2,166-point k-mesh for the density of states, spin-polarised): 46 s on 16 vCPUs (Intel Xeon)."]}}